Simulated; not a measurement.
{"formula": "SrCuS2", "space_group": "P4/nmm", "property": "plasma frequency and Fermi velocity", "method": {"name": "r²SCAN", "program": "The DFT code and BoltzTraP2 26.3.1", "known_error": "In our tests on 28 metals, its plasma frequencies missed the measured ones by 13% in the median and were mostly too high, most of all in the magnets Fe and FeSn, at 1.7 and 2.6 times the measured."}, "notes": ["BoltzTraP2 interpolated the bands from 288 irreducible k-points. The sums over the Fermi surface are at 300 K, without spin–orbit coupling. The plasma frequency is Drude's, unscreened. All electrons are taken to have one mean free path λ, which isn't calculated. Correlations that make electrons heavier are left out."], "values": {"plasma_frequency_eV": 3.45, "rms_fermi_velocity_1e5_m_per_s": 5.48, "resistivity_times_mean_free_path_1e-16_ohm_m2": 25.2, "lowest_plasma_frequency_eV": 0.91, "highest_plasma_frequency_eV": 4.18, "resistivity_times_mean_free_path_along_best_axis_1e-16_ohm_m2": 17.8, "resistivity_times_mean_free_path_along_worst_axis_1e-16_ohm_m2": 150}, "structure": {"origin_choice": 2, "cell": {"a": 4.329, "c": 9.03}, "sites": [["Sr", "2c", 0.25, 0.25, 0.3179], ["Cu", "2c", 0.25, 0.25, 0.9026], ["S", "2a", 0.75, 0.25, 0], ["S", "2c", 0.25, 0.25, 0.6452]], "relaxed_in": "r²SCAN", "starting_structure": "a guess, made by putting other elements into another crystal's structure, and relaxing or resizing it with learned potentials"}, "ground_state": {"method": "r²SCAN", "program": "dft", "energy_above_hull_meV_per_atom": 77, "magnetic_order": "none"}, "notes_on_the_results": {"notes": ["The plasma frequency is 4.18 eV in the ab plane and 0.91 along c, with a root mean square of 3.45. On their own k-mesh, these sums have 0.32 states per eV and atom at the Fermi level.", "The resistivity times λ is 17.8 × 10⁻¹⁶ Ω m² in the ab plane and 150 along c, with a harmonic mean of 25.2."]}, "run_times": {"this_property": ["r²SCAN single point with band energies, 2 runs (8 atoms, 294 k-points): 21 s (bands at 126 k-points) and 23 s (bands at 56 k-points) on 4 vCPUs (Intel Xeon).", "r²SCAN single point with band energies, 3 runs (8 atoms, 294 k-points): from 9 s (bands at 288 k-points) to 12 s (bands at 320 k-points) on 16 vCPUs (Intel Xeon), summing to 31 s.", "BoltzTraP2, band interpolation and Boltzmann transport, 3 runs (8 atoms, 4 bands): from 3 s (288 irreducible k-points) to 4 s (126 irreducible k-points) on 4 vCPUs (AMD EPYC), summing to 11 s.", "Together these used 12 vCPU-minutes."]}}